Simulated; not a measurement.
{"reaction": "IrCl3 + AlH(CH3)2 → IrHCl2 + Al(CH3)2Cl", "what": "Exchange of ligands in the gas: Cl on Ir changes places with H on the Al of AlH(CH3)2.", "about": "One reaction of two uncharged molecules in the gas. The first is a precursor for atomic layer or chemical vapour deposition, a fragment of one or the product of its earlier exchanges, and the other a co-reactant, etchant, by-product or radical that it may meet. Such reactions run where doses overlap, and are only analogues of those on a surface. The reaction was listed by rule, so the same pair may react faster in another way, and its molecules may never have been made. Each is taken as a monomer, though some, such as BH3 and many of Al's, dimerise. Formulas show which atoms are joined, and no multiple bonds.", "method": {"program": "PySCF 2.15.1, in Gaussian basis sets with density fitting. Elements beyond Kr have scalar-relativistic core potentials, and lighter ones no relativity.", "search": "The learned potential OrbMol-v2 searched each molecule's shapes, conformers and spins. It sought the path from random guesses with the bonds half made, and by drawing the free molecules together, and followed each saddle down on both sides. Isomers of one complex are taken to interconvert freely.", "structures": "The lowest few forms of each molecule and the lowest path's saddles were relaxed in ωB97X-D3(BJ), in def2-TZVP with def2-SVP on C and H. So were that path's intermediates, and the reactants' complex and the deepest one where the potential binds them by over 34 kJ/mol, in one whole spin. That functional also gave the harmonic vibrations (by finite differences), the dipoles, the Mayer bond orders and the Hirshfeld charges, whose free atoms are spherical, spin-restricted Hartree–Fock ones.", "energies": "Single points on those structures in def2-TZVPD, with no counterpoise correction. ωB97M-V is the main method, and each molecule has the spin that is lowest in it. Open shells are unrestricted, and so is a singlet saddle, pair's complex or molecule with a partly filled d shell, where ωB97X-D3(BJ) finds that lower. Those states were tested for stability only in that functional, from which the others start. The d⁰ molecules of Cr, Ru and Os were tested too, unless a doubt says otherwise, but are taken as open shells only where all four functionals prefer that by 8 kJ/mol or more, since exact exchange favours it. Other singlet molecules are restricted and untested. r²SCAN has no exact exchange, and usually puts barriers too low. Spin–orbit coupling is left out, but for the levels of free O, OH and halogen atoms, which are from separate first-order PBE0 runs in our DFT code.", "CCSD(T)": "On restricted Hartree–Fock orbitals with a frozen core, in def2-TZVPP, plus MP2's change on going to def2-QZVPP. It isn't extrapolated to a complete basis. Transition metals' outer s and p shells, and the d shells of Ga to Br and In to I, are correlated in these valence bases with no counterpoise correction, which overbinds their saddles and complexes (by up to 26 kJ/mol, or 39%, in a few tests in MP2).", "thermal_terms": "Ideal gases at 1 bar, of rigid rotors with unscaled harmonic vibrations, each in one conformer. The entropy of modes under about 100 cm⁻¹ is damped by Grimme's formula. All the methods share these terms.", "rates": "Transition-state theory from the free reactants over each saddle, with Eckart's tunnelling. That is in series with their meeting, as hard spheres 5 Å across, and with the products' parting, by detailed balance with such a meeting (or for a single product, with its falling apart at kT/h). They're forward rates, in the limit of high pressure, with any complex in a steady state. An error of 10 kJ/mol changes one eightfold at 300 °C. The shared entropies' error can be tenfold too, and isn't in the spread."}, "known_errors": ["Against measurements on small molecules, ωB97M-V missed three of our five marks. Its reaction enthalpies are off by 7 kJ/mol on average (8%) in 27 cases with no transition metal, which passed, and by 20 (24%) in 14 with one, which missed. Its 16 rates of abstraction are off threefold on average, which passed. Its 12 other rates are off twentyfold, and their changes between like cases by 106%, which missed. The worst are its only two of transition metals: Ti(NMe2)4 with NH3 is ten million times too slow, for no known reason, and Fe(CO)4 with H2, which changes spin, 20,000 times too fast. Its 20 activation energies are off by 7 kJ/mol (42%), which missed. In that order CCSD(T), which lacks that Ti case, is off by 6%, 16%, elevenfold, eightfold and 21%. Four more cases have no calculated rate. Nearly all the rates are of silanes and germanes, and none is of Mo, W, Ru, Rh or Ir, nor of an exchange between centres, a silylation, an addition to an oxo or a transfer of O.", "In 47 random cases with a rate, most of them small, a separate search from other random starts gave one over ten times higher in 1 (2%), by 300,000 times, and over ten times lower in 2.", "DFT refines only the potential's lowest saddle for a stage, unless that fails. "], "molecules": {"IrCl3": {"spin": "triplet", "other_spins_over_it_kJ_mol": {"singlet": {"ωB97M-V": 14.1, "PW6B95-D3(BJ)": 18.3, "PBE0-D3(BJ)": 24.4, "r²SCAN-D4": 32.8}}, "reacting_bonds": ["Ir–Cl 2.18 Å, order 1.14"], "charges_e": ["Ir +0.28"], "dipole_D": 1.08, "symmetry_number": 2}, "AlH(CH3)2": {"spin": "singlet", "reacting_bonds": ["Al–H 1.59 Å, order 0.94"], "charges_e": ["Al +0.55"], "dipole_D": 0.75, "symmetry_number": 2}, "IrHCl2": {"spin": "triplet", "other_spins_over_it_kJ_mol": {"singlet, as one determinant that mixes spins (⟨S²⟩ is 0.86 in ωB97M-V), so the pure spin's gap can be twice this": {"ωB97M-V": 21.3, "PBE0-D3(BJ)": 20.8, "r²SCAN-D4": 24.2}}, "reacting_bonds": ["Ir–H 1.54 Å, order 0.98"], "charges_e": ["Ir +0.21"], "dipole_D": 0.2, "symmetry_number": 2}, "Al(CH3)2Cl": {"spin": "singlet", "reacting_bonds": ["Al–Cl 2.11 Å, order 1.14"], "charges_e": ["Al +0.58"], "dipole_D": 2.18, "symmetry_number": 2}}, "reaction_enthalpy_at_298_K_kJ_mol": {"ωB97M-V": -202.2, "PBE0-D3(BJ)": -193.9, "r²SCAN-D4": -192.0, "CCSD(T)": -195.9, "range": "10.2 kJ/mol, 5% of their mean size", "signs": "agree"}, "of_which_zero_point_kJ_mol": 3.0, "reaction_entropy_at_298_K_J_mol_K": -0.9, "ωB97M-V_reaction_free_energy_at_1_bar_kJ_mol": {"100 °C": -201.9, "200 °C": -202.0, "300 °C": -202.1, "400 °C": -202.2}, "paths": [{"whole_spin": "triplet", "tries": 64, "path": "The lowest found. A lower one may exist.", "stages": [{"no_saddle_in_DFT": "On the potential the free reactants can fall together into the products' complex with no barrier. ωB97X-D3(BJ) single points at 24 places on that approach, from +7 to -326 kJ/mol over those molecules in their lowest spins, rise by 7 kJ/mol, so there may be a barrier of up to about that, but a search from their top found no saddle of this reaction."}], "lowest_complexes_found": [{"what": "the products' complex", "enthalpy_over_the_free_reactants_at_298_K_kJ_mol": {"ωB97M-V": -323.6, "PBE0-D3(BJ)": -315.1, "r²SCAN-D4": -309.5, "range": "14.1 kJ/mol, 4% of their mean size", "signs": "agree"}, "entropy_at_298_K_J_mol_K": -189.3, "parting": ["Ir–Cl 2.65 Å, order 0.17", "Al–H 3.64 Å, order 0.00"], "forming": ["Ir–H 1.55 Å, order 0.97", "Al–Cl 2.16 Å, order 1.02"], "other_bonds_between_the_two": ["Ir–Al 2.53 Å, order 0.28", "Ir–C 2.15 Å, order 0.63", "Cl–Al 2.19 Å, order 0.94"], "charge_on_the_first_reactants_atoms_e": -0.25, "spin_on_them": 1.91}, {"what": "the reactants' complex", "enthalpy_over_the_free_reactants_at_298_K_kJ_mol": {"ωB97M-V": -175.6, "PBE0-D3(BJ)": -173.8, "r²SCAN-D4": -170.4, "range": "5.2 kJ/mol, 3% of their mean size", "signs": "agree"}, "entropy_at_298_K_J_mol_K": -184.8, "parting": ["Ir–Cl 2.35 Å, order 0.54", "Al–H 1.58 Å, order 0.94"], "forming": ["Ir–H 4.07 Å, order 0.00", "Al–Cl 2.28 Å, order 0.71"], "other_bonds_between_the_two": ["Ir–Al 2.72 Å, order 0.24", "Ir–C 2.11 Å, order 0.70"], "charge_on_the_first_reactants_atoms_e": -0.1, "spin_on_them": 1.91}]}], "rates": {"no_saddle": "The methods enter only by the reaction's free energy, so their agreement says nothing of the rate's error.", "°C": [100, 200, 300, 400], "log10_rate_constant_cm3_per_molecule_and_s": {"hard spheres": [-9.5, -9.4, -9.4, -9.4]}, "ωB97M-V_log10_chance_per_collision": [0.0, 0.0, 0.0, 0.0], "ωB97M-V_limited_at_300_°C_by": "the reactants' meeting, so this is only a ceiling, and the need to line up can make the real rate far lower"}, "doubts": ["An open 5d shell has strong spin–orbit coupling, which is left out, and can move these energies by tens of kJ/mol.", "Some of these results are doubtful; see the notes after them."], "notes_on_the_results": {"doubts": ["IrHCl2 didn't converge in PW6B95-D3(BJ).", "CCSD(T) is unsure for IrHCl2, whose T1 diagnostic is 0.083.", "A complex didn't converge in PW6B95-D3(BJ).", "A stage of the triplet path has no saddle in DFT, and its rate takes that stage to be no bottleneck."]}, "run_times": ["search over shapes, conformers and spins, with the learned potential OrbMol-v2, 4 runs (4 to 10 atoms): 15 to 28 s each on 4 vCPUs (AMD EPYC, Intel Xeon).", "ωB97X-D3(BJ) relaxations and vibrations, and single points in four functionals, in PySCF, 2 runs (4 atoms): 635 to 2,136 s each on 16 vCPUs (AMD EPYC).", "ωB97X-D3(BJ) relaxations and vibrations, and single points in four functionals, in PySCF, 2 runs (10 atoms): 106 to 141 s each on 4 vCPUs (AMD EPYC).", "search for a reaction's path, with the learned potential OrbMol-v2 (14 atoms): 273 s on 16 vCPUs (AMD EPYC).", "ωB97X-D3(BJ) single points along a path, and a saddle search from its top, in PySCF (14 atoms): 5,937 s on 8 vCPUs (AMD EPYC).", "ωB97X-D3(BJ) relaxation of a complex, its vibrations, and single points in four functionals, in PySCF, 2 runs (14 atoms): 4,416 to 5,437 s each on 8 vCPUs (AMD EPYC).", "CCSD(T) in a triple-zeta basis, and MP2 in that and a quadruple-zeta one, in PySCF, 3 runs (4 to 10 atoms): 167 to 628 s each on 8 vCPUs (AMD EPYC, Intel Xeon).", "CCSD(T) in a triple-zeta basis, and MP2 in that and a quadruple-zeta one, in PySCF (10 atoms): 158 s on 4 vCPUs (AMD EPYC)."]}